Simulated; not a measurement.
{"series": "Single impacts of Ar at 35 eV on bare amorphous Al₂O₃, along the normal", "what_changes": "the aim", "about": "These values are gathered from the members' own records, and the series may have further members that aren't given here. A pair of members is compared in the methods that have both. The methods disagree on it if two put it in opposite orders, each by more than any stated margin, and it's otherwise too close to tell if one is within that margin. Signs are counted likewise. A percentage is null where the mean size is within the margin. Agreement between methods doesn't show that they're right.", "quantities": [{"quantity": "the share of its energy that the projectile takes away, in %", "methods_and_checks": ["Each value is from one trajectory of a neutral atom into a slab at rest, by Born–Oppenheimer dynamics in VASP in the functional that is named. It hasn't been checked against measurements. The periodic cells are small, which can change what leaves and the damage. Such cells were tested against much larger ones with Ar, on a learned potential. Where either cell lost an atom off its top, both lost as many in about 70%. The counts of broken bonds differed by 28% of their mean. Bonds are judged by distance."], "members": [{"member": "a point 0.1 Å from the highest Al atom", "note": "In r²SCAN: The Ar is reflected, and keeps 1.37 eV (3.9% of its energy). Nothing else leaves within 239 fs. Once relaxed, atoms of the slab that have moved by over 1 Å: none. The furthest move is 0.83 Å. Bonds between its remaining atoms that are broken: 2 Al–O. New ones: 4 Al–O (1.82 to 2.15 Å).", "r²SCAN": 3.9}, {"member": "a point 0.1 Å from the highest atom, which is O", "note": "In r²SCAN: The Ar is reflected, and keeps 0.74 eV (2.1% of its energy). Nothing else leaves within 388 fs. Once relaxed, atoms of the slab that have moved by over 1 Å: 2 O (the deepest began 2.6 Å beneath the host's top). The furthest move is 3.71 Å. Bonds between its remaining atoms that are broken: 5 Al–O. New ones: 7 Al–O (1.74 to 2.08 Å). Its own record lists a doubt.", "r²SCAN": 2.1}, {"member": "a point 0.1 Å from the middle of the widest gap between the top atoms", "note": "In r²SCAN: The Ar is reflected, and keeps 2.91 eV (8.3% of its energy). Nothing else leaves within 299 fs. Once relaxed, atoms of the slab that have moved by over 1 Å: 2 Al and 3 O (the deepest began 3.9 Å beneath the host's top), of which 2 took a like atom's place. The furthest move is 2.45 Å. Bonds between its remaining atoms that are broken: 6 Al–O. New ones: 12 Al–O (1.83 to 2.20 Å).", "r²SCAN": 8.3}, {"member": "point 1 of an evenly scattered sequence", "note": "In r²SCAN: The Ar is reflected, and keeps 1.98 eV (5.6% of its energy). Nothing else leaves within 256 fs. Once relaxed, atoms of the slab that have moved by over 1 Å: 2 Al and 4 O (the deepest began 4.1 Å beneath the host's top). The furthest move is 1.43 Å. Bonds between its remaining atoms that are broken: 6 Al–O. New ones: 9 Al–O (1.81 to 2.18 Å).", "r²SCAN": 5.6}]}, {"quantity": "the projectile's greatest depth beneath the host's highest atom, in Å", "methods_and_checks": ["Each value is from one trajectory of a neutral atom into a slab at rest, by Born–Oppenheimer dynamics in VASP in the functional that is named. It hasn't been checked against measurements."], "members": [{"member": "a point 0.1 Å from the highest Al atom", "r²SCAN": -0.54}, {"member": "a point 0.1 Å from the highest atom, which is O", "note": "Its own record lists a doubt.", "r²SCAN": 0.56}, {"member": "a point 0.1 Å from the middle of the widest gap between the top atoms", "r²SCAN": 2.44}, {"member": "point 1 of an evenly scattered sequence", "r²SCAN": 0.26}]}, {"quantity": "the greatest kinetic energy of any of the slab's atoms, in eV", "methods_and_checks": ["Each value is from one trajectory of a neutral atom into a slab at rest, by Born–Oppenheimer dynamics in VASP in the functional that is named. It hasn't been checked against measurements."], "members": [{"member": "a point 0.1 Å from the highest Al atom", "r²SCAN": 23.51}, {"member": "a point 0.1 Å from the highest atom, which is O", "note": "Its own record lists a doubt.", "r²SCAN": 18.09}, {"member": "a point 0.1 Å from the middle of the widest gap between the top atoms", "r²SCAN": 11.99}, {"member": "point 1 of an evenly scattered sequence", "r²SCAN": 10.53}]}, {"quantity": "the potential energy at the step with the greatest force on the projectile, in eV", "methods_and_checks": ["Single points in VASP on structures from one r²SCAN trajectory for each member, counted from the slab at rest and the projectile far away. All the methods share those structures, and what an impact leaves is partly chance, so their agreement doesn't make a jump between members a trend. No such energy has been checked against a measurement."], "members": [{"member": "a point 0.1 Å from the highest Al atom", "r²SCAN": 17.67, "r²SCAN+rVV10": 17.54, "PBEsol": 17.16, "RPBE": 18.37}, {"member": "a point 0.1 Å from the highest atom, which is O", "note": "Its own record lists a doubt.", "r²SCAN": 12.53, "r²SCAN+rVV10": 12.39, "PBEsol": 11.72, "RPBE": 12.8}, {"member": "a point 0.1 Å from the middle of the widest gap between the top atoms", "r²SCAN": 10.85, "r²SCAN+rVV10": 10.68, "PBEsol": 10.27, "RPBE": 11.35}, {"member": "point 1 of an evenly scattered sequence", "r²SCAN": 17.59, "r²SCAN+rVV10": 17.42, "PBEsol": 17.09, "RPBE": 18.54}], "agreement": {"margin": 0.2, "all methods": {"on_each_member's_sign": {"agree": 4, "disagree": 0}, "on_each_pair's_order": {"agree": 5, "disagree": 0, "too_close_to_tell": 1}}, "r²SCAN+rVV10 against r²SCAN": {"on_each_member's_sign": {"agree": 4, "disagree": 0}, "on_each_pair's_order": {"agree": 5, "disagree": 0, "too_close_to_tell": 1}, "mean_difference": -0.152, "mean_absolute_difference_as_percent_of_the_mean_size": 1.0, "mean_absolute_difference_in_changes_between_members_as_percent_of_their_mean_size": 0.6}, "PBEsol against r²SCAN": {"on_each_member's_sign": {"agree": 4, "disagree": 0}, "on_each_pair's_order": {"agree": 5, "disagree": 0, "too_close_to_tell": 1}, "mean_difference": -0.6, "mean_absolute_difference_as_percent_of_the_mean_size": 4.1, "mean_absolute_difference_in_changes_between_members_as_percent_of_their_mean_size": 3.9}, "RPBE against r²SCAN": {"on_each_member's_sign": {"agree": 4, "disagree": 0}, "on_each_pair's_order": {"agree": 5, "disagree": 0, "too_close_to_tell": 1}, "mean_difference": 0.605, "mean_absolute_difference_as_percent_of_the_mean_size": 4.1, "mean_absolute_difference_in_changes_between_members_as_percent_of_their_mean_size": 8.8}}}, {"quantity": "the lasting energy of the relaxed slab and of all that left it, in eV", "methods_and_checks": ["Single points in VASP on structures from one r²SCAN trajectory for each member, counted from the slab at rest and the projectile far away. All the methods share those structures, and what an impact leaves is partly chance, so their agreement doesn't make a jump between members a trend. No such energy has been checked against a measurement. The periodic cells are small, which can change what leaves and the damage. Such cells were tested against much larger ones with Ar, on a learned potential. Where either cell lost an atom off its top, both lost as many in about 70%. The counts of broken bonds differed by 28% of their mean. Bonds are judged by distance."], "members": [{"member": "a point 0.1 Å from the highest Al atom", "r²SCAN": 0.29, "r²SCAN+rVV10": 0.28, "PBEsol": 0.21, "RPBE": 0.29}, {"member": "a point 0.1 Å from the highest atom, which is O", "note": "Its own record lists a doubt.", "r²SCAN": 1.79, "r²SCAN+rVV10": 1.75, "PBEsol": 1.59, "RPBE": 1.81}, {"member": "a point 0.1 Å from the middle of the widest gap between the top atoms", "r²SCAN": 2.17, "r²SCAN+rVV10": 2.04, "PBEsol": 1.75, "RPBE": 2.6}, {"member": "point 1 of an evenly scattered sequence", "r²SCAN": 1.77, "r²SCAN+rVV10": 1.67, "PBEsol": 1.41, "RPBE": 2.04}], "agreement": {"margin": 0.3, "all methods": {"on_each_member's_sign": {"agree": 3, "disagree": 0, "too_close_to_tell": 1}, "on_each_pair's_order": {"agree": 4, "disagree": 0, "too_close_to_tell": 2}}, "r²SCAN+rVV10 against r²SCAN": {"on_each_member's_sign": {"agree": 3, "disagree": 0, "too_close_to_tell": 1}, "on_each_pair's_order": {"agree": 4, "disagree": 0, "too_close_to_tell": 2}, "mean_difference": -0.07, "mean_absolute_difference_as_percent_of_the_mean_size": 4.7, "mean_absolute_difference_in_changes_between_members_as_percent_of_their_mean_size": 7.4}, "PBEsol against r²SCAN": {"on_each_member's_sign": {"agree": 3, "disagree": 0, "too_close_to_tell": 1}, "on_each_pair's_order": {"agree": 4, "disagree": 0, "too_close_to_tell": 2}, "mean_difference": -0.265, "mean_absolute_difference_as_percent_of_the_mean_size": 17.6, "mean_absolute_difference_in_changes_between_members_as_percent_of_their_mean_size": 20.8}, "RPBE against r²SCAN": {"on_each_member's_sign": {"agree": 3, "disagree": 0, "too_close_to_tell": 1}, "on_each_pair's_order": {"agree": 5, "disagree": 0, "too_close_to_tell": 1}, "mean_difference": 0.18, "mean_absolute_difference_as_percent_of_the_mean_size": 12.0, "mean_absolute_difference_in_changes_between_members_as_percent_of_their_mean_size": 27.2}}}]}